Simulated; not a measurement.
{"material": "Pnma ZrPtGe(100) on P-4m2 Ga₂AsP(001) [zincblende (100)]", "family": "metals on semiconductors and insulators", "design": {"substrate": "Ga2AsP", "film": "ZrPtGe", "fit": 1}, "method": "One abrupt interface between two stoichiometric slabs in vacuum, at 0 K, with the film strained to the substrate. Indices are on the axes of each space group's standard setting. Each crystal was relaxed beforehand in r²SCAN+rVV10 in VASP. The learned potential PET-MAD ranked its faces and endings, and with D3 chose the arrangement, and but for magnetic metals and some other magnets set the film's thinning and inner displacements and each slab's far face, which DFT holds as they are. r²SCAN+rVV10 in our DFT code (PAW, 480 eV, dipole correction) relaxed up to 6 Å on each side of the interface, and the same atoms of each slab alone, for up to three pairs of endings. The values are those of the pair with the highest work of separation less the cost of its two cuts, which is the potential's less what the bare slabs gain in DFT. Band edges are those of the unstrained bulk crystals in HSE06, plus any spin–orbit shift from r²SCAN in VASP, lined up by the atoms' potentials in each slab's middle, and followed to the interface along any field there.", "check_against_measurements": {"summary": "The barriers were compared with published measurements on 249 pairs, whatever face was measured and with a pair's two barriers related by its measured gap, and were 0.45 eV off for electrons and 0.53 for holes (root mean square), with the largest misses on wide gaps. Their differences between two substrates under one metal beat predicting none, though for electrons only narrowly without the gaps of over 5 eV, but those between two metals on one substrate didn't: they were 0.44 eV off against 0.38, though 70% of those measured at 0.2 eV or more had the right sign. The works were compared with those of 62 pairs, mostly from liquid drops on ceramics or glass and then raised by 28% (the median by which the solid metals' calculated surface energies exceed their liquids' measured surface tensions), and were 0.76 J/m² too high on average, most of all on nitrides, SiC and diamond, and their differences were worse than predicting none (1.04 against 0.54 J/m²). The dipole is unchecked. Where two metals' barriers were calculated to differ by 0.65 eV or more, the measured difference was typically a third of that, so a ranking of metals is the calculation's, and may not hold in real contacts. The 25 electron barriers that were calculated at 0.6 eV or less, with 1.5 eV or more for holes, were 0.5 eV too low on average. About a fifth of the library was added after this comparison: most of its magnets, ordered alloys and semimetals, every crystal of over 24 atoms, and those with Pr, Nd or a noble gas. Eleven electron barriers with those metals, seven of them Cr's, were then 0.77 eV off, or 0.43 without Cr on BN, which was 2.2 eV too low. Three more were stopped unfinished.", "properties": {"electron barrier": {"bar": "missed, with an error in a change of substrate of 0.63 eV, against a bar of 0.40 and 1.31 for predicting no change", "least_change_taken_as_resolved": "0.65 eV"}, "hole barrier": {"bar": "missed, with an error in a change of substrate of 0.80 eV, against a bar of 0.40 and 1.71 for predicting no change", "least_change_taken_as_resolved": "0.8 eV"}}, "failed": {"a barrier's change between two metals on one substrate": "an error of 0.44 eV, against a bar of 0.40 and 0.38 for predicting no change", "work of separation": "an error in a change of 1.04 J/m², against a bar of 0.45 and 0.54 for predicting no change"}}, "warnings": ["Under this face, Ga₂AsP's ordered cell has planes with unlike shares of As and P, where a random alloy's are alike. So its bare levels and the values belong to this ordering and ending, and needn't be the alloy's.", "Ga₂AsP is a small ordered cell, which stands for a crystal whose mixed atoms are usually disordered. Its gap and band edges may differ from a random one's by a few tenths of an eV.", "Nothing tests how far the two crystals would react in time, or whether this interface could be grown. Other faces, endings or oxygen contents can give very different values."], "caution": "Some of these results are doubtful; see the notes after them.", "substrate": {"formula": "Ga2AsP", "space_group": "P-4m2", "lattice_lengths_A": [3.912, 3.912, 5.561], "face": "(001)", "cells_in_the_ending": 2, "outer_planes_before_relaxing": "Ga, P₂ at 1.3 Å, Ga₂ at 2.7 Å", "on_the_relaxed_bare_face": "each element's outermost atom lies at a depth of 0.0 Å for Ga, 0.2 Å for P and 3.1 Å for As", "hse06_gap_eV": 1.76, "r2scan_rvv10_gap_without_spin_orbit_coupling_eV": 1.45, "spin_orbit_coupling_included": true, "bare_ionisation_energy_eV": 5.08, "bare_electron_affinity_eV": 3.32}, "film": {"formula": "ZrPtGe", "space_group": "Pnma", "lattice_lengths_A": [6.677, 3.977, 7.685], "face": "(100)", "cells_in_the_ending": 1, "outer_planes_before_relaxing": "Zr, Zr at 0.4 Å, Pt at 1.1 Å, Ge₂ at 1.9 Å", "on_the_relaxed_bare_face": "each element's outermost atom lies at a depth of 0.0 Å for Zr, 0.9 Å for Pt and 1.4 Å for Ge", "note": "The lattice lengths are the unstrained crystal's, and the bare levels the strained film's.", "bare_work_function_eV": 3.68}, "fit": "2 cells of ZrPtGe(100) on 4 of Ga₂AsP(001), with [010] along [010], in 61.2 Å² and 112 atoms; the film is strained by +1.8% and −1.6% in the plane and +0.1% along its normal", "values": {"electron_barrier_eV": 0.9, "hole_barrier_eV": 0.86, "work_of_separation_J_per_m2": 3.42, "shortest_distance_across_A": 2.45, "interface_dipole_eV": -0.54}, "standard_errors": {}, "definitions": {"electron_barrier_eV": "The substrate's conduction edge less the Fermi level.", "hole_barrier_eV": "The Fermi level less the substrate's valence edge.", "work_of_separation_J_per_m2": "The energy to part the interface into two relaxed slabs, with the film still strained.", "shortest_distance_across_A": "The shortest distance between an atom of the substrate and one of the film.", "interface_dipole_eV": "How far joining raises the film's levels against the substrate's, from where a common vacuum level puts them."}, "search": ["the learned potential PET-MAD, with D3's dispersion, relaxed 96 placings of 6 pairs of endings, and has a work of separation of 3.43 J/m² for this one", "Ga₂AsP(001) is made neutral by a partly filled outer plane, and ends, before relaxing and in 2 cells of its face, in Ga, P₂ at 1.3 Å, Ga₂ at 2.7 Å", "ZrPtGe ends, before relaxing and in one cell of its face, in Zr, Zr at 0.4 Å, Pt at 1.1 Å, Ge₂ at 1.9 Å", "Ga₂AsP's indices are on its ordered cell's axes, and its (001) is the (100) face of its parent zincblende"], "other_endings": ["in the same DFT with Ga₂AsP ending in Ga, As₂ at 1.4 Å, Ga₂ at 2.9 Å, which ranks 0.24 J/m² behind: electron barrier 0.84 eV, hole barrier 0.92 eV, dipole −0.33 eV and work of separation 3.18 J/m², with a bare ionisation energy of 4.94 eV for Ga₂AsP and Pt–Ga nearest across (its joined cell's furthest atom, of Ga, moved 3.13 Å; less sure, for a rearranged joined cell)", "in the same DFT with ZrPtGe ending in Zr, Pt at 0.8 Å, Ge₂ at 1.5 Å, Pt at 2.2 Å, which ranks 1.39 J/m² behind: electron barrier 1.21 eV, hole barrier 0.55 eV, dipole −1.42 eV and work of separation 2.10 J/m², with a bare work function of 3.11 eV for ZrPtGe and Pt–Ga nearest across (its joined cell's furthest atom, of Ga, moved 0.53 Å)"], "bonding": "shortest distance across 2.45 Å (Pt–Ga, the film's atom first); contacts within 1.17 times their covalent radii and 0.7 Å of both atoms' shortest: Pt–Ga 3.3 per nm² at 2.45 Å, Zr–P 13.1 per nm² at 2.62–2.77 Å, Zr–Ga 6.5 per nm² at 2.80–3.17 Å", "structure": {"cell_A": [[0.0, 7.824, 0.0], [-7.824, 0.0, 0.0], [0.0, 0.0, 48.0]], "symbols": "Ga As As Ga Ga P P Ga Ga As As Ga Ga P P Ga Ga As As Ga Ga P P Ga Ga As As Ga Ga P P Ga Ga As As Ga Ga P P Ga Ga As As Ga Ga P P Ga Ga As As Ga Ga P P Ga Ga As As Ga Ga P P Ga Pt Ge Ge Pt Zr Zr Pt Ge Ge Pt Zr Zr Pt Ge Ge Pt Zr Zr Pt Ge Ge Pt Zr Zr Pt Ge Ge Pt Zr Zr Pt Ge Ge Pt Zr Zr Pt Ge Ge Pt Zr Zr Pt Ge Ge Pt Zr Zr", "substrate_atoms": 64, "positions_from_the_learned_potential_A": [[-1.96, 3.92, 7.2], [-0.32, 0.0, 7.32], [-7.5, 3.92, 7.31], [-7.82, 5.87, 8.84], [-0.0, 1.96, 8.84], [-5.87, 1.95, 10.22], [-5.87, 5.88, 10.22], [-5.87, 3.91, 11.55], [-1.96, 3.91, 11.55], [0.0, 0.0, 12.99], [0.0, 3.91, 12.99], [0.0, 5.87, 14.43], [0.0, 1.96, 14.43], [-5.87, 1.96, 15.77], [-5.87, 5.87, 15.77], [-5.87, 3.91, 17.11], [-1.96, 3.91, 17.11], [0.0, 0.0, 18.55], [0.0, 3.91, 18.55], [0.0, 5.87, 19.99], [0.0, 1.96, 19.99], [-5.87, 1.96, 21.33], [-5.87, 5.87, 21.33], [-5.87, 3.91, 22.62], [-1.96, 3.91, 22.7], [-7.76, 7.82, 24.1], [-7.76, 3.91, 24.1], [-7.64, 5.87, 25.53], [-7.64, 1.96, 25.53], [-5.85, 1.94, 27.19], [-5.85, 5.86, 27.19], [-1.16, 3.91, 27.68], [-5.87, 0.0, 7.2], [-4.23, 3.92, 7.32], [-3.59, 0.01, 7.31], [-3.91, 1.96, 8.84], [-3.91, 5.87, 8.84], [-1.96, 5.86, 10.22], [-1.95, 1.96, 10.22], [-1.96, 0.0, 11.55], [-5.87, 0.0, 11.55], [-3.91, 3.91, 12.99], [-3.91, 0.0, 12.99], [-3.91, 1.96, 14.43], [-3.91, 5.87, 14.43], [-1.96, 5.87, 15.77], [-1.96, 1.96, 15.77], [-1.96, 0.0, 17.11], [-5.87, 0.0, 17.11], [-3.91, 3.91, 18.55], [-3.91, 0.0, 18.55], [-3.91, 1.96, 19.99], [-3.91, 5.87, 19.99], [-1.96, 5.87, 21.33], [-1.96, 1.96, 21.33], [-1.96, 7.82, 22.7], [-5.87, 0.0, 22.62], [-3.97, 3.9, 24.1], [-3.97, 7.82, 24.1], [-4.09, 1.95, 25.52], [-4.09, 5.86, 25.52], [-1.98, 5.86, 26.56], [-1.98, 1.95, 26.56], [-1.16, 7.82, 27.68], [-0.69, 1.94, 40.8], [-2.28, 7.81, 40.72], [-5.95, 1.94, 40.62], [-4.64, 7.81, 39.7], [-7.52, 7.81, 39.13], [-2.7, 1.94, 38.72], [-5.66, 1.94, 37.88], [-4.18, 7.81, 37.21], [-0.29, 1.94, 37.15], [-1.74, 7.81, 36.48], [-6.54, 7.81, 35.72], [-3.7, 1.94, 35.33], [-0.69, 1.94, 34.56], [-2.15, 7.81, 33.92], [-6.07, 1.94, 33.81], [-4.6, 7.81, 33.16], [-7.61, 7.81, 32.37], [-2.63, 1.94, 32.04], [-5.62, 1.94, 31.22], [-4.2, 7.81, 30.52], [-0.23, 1.94, 30.34], [-1.75, 7.81, 30.06], [-6.5, 7.81, 28.94], [-3.52, 1.95, 28.66], [-0.69, 5.85, 40.8], [-2.28, 3.9, 40.72], [-5.95, 5.85, 40.62], [-4.64, 3.9, 39.7], [-7.52, 3.9, 39.13], [-2.7, 5.85, 38.72], [-5.66, 5.85, 37.88], [-4.18, 3.9, 37.21], [-0.29, 5.86, 37.15], [-1.74, 3.9, 36.48], [-6.54, 3.9, 35.72], [-3.7, 5.85, 35.33], [-0.69, 5.86, 34.56], [-2.16, 3.9, 33.92], [-6.07, 5.85, 33.81], [-4.6, 3.9, 33.16], [-7.61, 3.9, 32.37], [-2.63, 5.85, 32.04], [-5.62, 5.86, 31.22], [-4.2, 3.9, 30.52], [-0.23, 5.85, 30.34], [-1.75, 3.9, 30.06], [-6.5, 3.9, 28.95], [-3.53, 5.85, 28.66]], "relaxed_positions_A": [[-1.96, 3.92, 7.2], [-0.32, 0.0, 7.32], [-7.5, 3.92, 7.31], [-7.82, 5.87, 8.84], [-0.0, 1.96, 8.84], [-5.87, 1.95, 10.22], [-5.87, 5.88, 10.22], [-5.87, 3.91, 11.55], [-1.96, 3.91, 11.55], [0.0, 0.0, 12.99], [0.0, 3.91, 12.99], [0.0, 5.87, 14.43], [0.0, 1.96, 14.43], [-5.87, 1.96, 15.77], [-5.87, 5.87, 15.77], [-5.87, 3.91, 17.11], [-1.96, 3.91, 17.11], [0.0, 0.0, 18.55], [0.0, 3.91, 18.55], [0.0, 5.87, 19.99], [0.0, 1.96, 19.99], [-5.87, 1.96, 21.33], [-5.87, 5.87, 21.33], [-5.87, 3.91, 22.62], [-1.96, 3.91, 22.71], [-7.76, 7.82, 24.09], [-7.76, 3.91, 24.09], [-7.61, 5.87, 25.55], [-7.61, 1.96, 25.55], [-5.87, 1.95, 27.23], [-5.87, 5.86, 27.23], [-1.18, 3.91, 27.72], [-5.87, 0.0, 7.2], [-4.23, 3.92, 7.32], [-3.59, 0.01, 7.31], [-3.91, 1.96, 8.84], [-3.91, 5.87, 8.84], [-1.96, 5.86, 10.22], [-1.95, 1.96, 10.22], [-1.96, 0.0, 11.55], [-5.87, 0.0, 11.55], [-3.91, 3.91, 12.99], [-3.91, 0.0, 12.99], [-3.91, 1.96, 14.43], [-3.91, 5.87, 14.43], [-1.96, 5.87, 15.77], [-1.96, 1.96, 15.77], [-1.96, 0.0, 17.11], [-5.87, 0.0, 17.11], [-3.91, 3.91, 18.55], [-3.91, 0.0, 18.55], [-3.91, 1.96, 19.99], [-3.91, 5.87, 19.99], [-1.96, 5.87, 21.33], [-1.96, 1.96, 21.33], [-1.96, 7.82, 22.71], [-5.87, -0.0, 22.62], [-3.98, 3.91, 24.12], [-3.98, 7.82, 24.12], [-4.09, 1.95, 25.56], [-4.09, 5.86, 25.56], [-1.96, 5.86, 26.58], [-1.96, 1.95, 26.58], [-1.18, 7.82, 27.72], [-0.69, 1.94, 40.84], [-2.27, 7.81, 40.75], [-5.94, 1.94, 40.65], [-4.64, 7.81, 39.73], [-7.52, 7.82, 39.16], [-2.7, 1.95, 38.76], [-5.66, 1.95, 37.91], [-4.17, 7.81, 37.24], [-0.28, 1.95, 37.19], [-1.74, 7.82, 36.51], [-6.54, 7.82, 35.76], [-3.7, 1.95, 35.36], [-0.69, 1.95, 34.6], [-2.17, 7.82, 33.95], [-6.07, 1.95, 33.86], [-4.63, 7.82, 33.18], [-7.62, 7.82, 32.43], [-2.63, 1.95, 32.06], [-5.61, 1.95, 31.23], [-4.22, 7.82, 30.53], [-0.23, 1.95, 30.4], [-1.77, 7.82, 30.11], [-6.5, 7.82, 28.98], [-3.52, 1.95, 28.68], [-0.69, 5.86, 40.84], [-2.27, 3.9, 40.75], [-5.94, 5.86, 40.65], [-4.64, 3.9, 39.73], [-7.52, 3.9, 39.16], [-2.7, 5.86, 38.76], [-5.66, 5.86, 37.91], [-4.17, 3.9, 37.24], [-0.28, 5.86, 37.19], [-1.74, 3.91, 36.51], [-6.54, 3.9, 35.76], [-3.7, 5.86, 35.36], [-0.69, 5.86, 34.6], [-2.17, 3.9, 33.95], [-6.07, 5.86, 33.86], [-4.63, 3.9, 33.18], [-7.62, 3.9, 32.43], [-2.63, 5.86, 32.06], [-5.61, 5.86, 31.23], [-4.22, 3.9, 30.53], [-0.23, 5.86, 30.4], [-1.77, 3.9, 30.11], [-6.5, 3.9, 28.98], [-3.52, 5.86, 28.68]], "largest_force_eV_per_A": 0.016}, "notes_on_the_results": {"known_limit": "Against measurements of liquid metals on crystals with a gap, this method's works of separation did worse than predicting no change. They are those of ideal, clean faces, and can be many times the measured ones, above all on diamond, SiC and nitrides. ", "warnings": ["Ga₂AsP's bare levels, and so the dipole, are those of its partly filled plane, and may be far from a real surface's. So may the line-up, where the crystals hardly bond.", "The joined cell has rearranged, moving an atom of Ga in Ga₂AsP by 3.2 Å, and another search could end elsewhere."]}, "run_times": ["structure search with the learned potential PET-MAD and D3 (112 atoms): 272 s on 16 vCPUs (AMD EPYC).", "r²SCAN+rVV10 potentials and edges of a bulk crystal in our DFT code (4 atoms): 7 s on 16 vCPUs (Intel Xeon).", "HSE06 band edges of a bulk crystal in our DFT code (4 atoms): 6 s on 16 vCPUs (AMD EPYC).", "r²SCAN+rVV10 relaxation of a slab in our DFT code, 7 runs (48 to 112 atoms): 43 to 326 s each on 16 vCPUs (AMD EPYC, Intel Xeon).", "r²SCAN+rVV10 single point of a slab in our DFT code, 7 runs (48 to 112 atoms): 50 to 503 s each on 16 vCPUs (AMD EPYC, Intel Xeon)."]}